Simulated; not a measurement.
{"subject": "Segregation of Mg to the Σ13 (510)[001] symmetric tilt boundary of Cu (fcc)", "series": ["Guests at the Σ13 (510)[001] symmetric tilt boundary of Cu (fcc), in which the guest changes", "Mg at the grain boundaries of Cu (fcc), in which the boundary changes", "Mg at the Σ13 (510)[001] symmetric tilt boundary of fcc metals, in which the host changes"], "method": "Plane-wave PAW r²SCAN in our DFT code, at a cutoff of 450 eV, with no spin–orbit coupling, zero-point energy or entropy. The periodic cell has 204 sites and one guest for every 0.98 nm² of the boundary, 9.1 Å from its images. Its size is fixed, and its second boundary, whose atoms are held, is 12.1 Å away. The learned potential PET-MAD proposed forms at the boundary from 27 starts. r²SCAN relaxed 7 of those forms, mostly the likeliest to be lowest. The perfect crystal, in a cell of 108 sites, was searched likewise. The starts had the guest both on sites and in holes, and an atom that it replaces goes to the perfect crystal. A guest beside a vacancy wasn't tried, and a large one may lie lower there. Relaxations ran to 0.015 eV/Å, looser than the program's default, on 4 k-points with a Gaussian smearing of 0.25 eV. Each energy is a single point on 25 k-points, at a smearing of 0.15 eV, with a search for lower electronic states, extrapolated to no smearing. In those the program solves a few k-points and interpolates to the rest, which isn't its default, and the search's trials take a coarser mesh. The other cells' meshes are about as dense. The other methods are such single points on r²SCAN's lowest structures, scaled to their own volume of Cu: PBEsol (360 eV, lengths × 0.9964) and RPBE (360 eV, lengths × 1.0269). Neighbours are an element's atoms up to 1.25 times as far as its nearest. A segregation energy is a form's energy less that of the guest's lowest form in the perfect crystal, so a negative one means that the boundary binds it. Whether the guest would dissolve or precipitate isn't tested.", "known_errors": "In our tests on 14 cases in metals, twice the area moved the lowest segregation energy by 0.04 eV on average (6% of the mean size, and at most 0.20 eV), and the change in the work of separation by 0.05 eV on average (5% of the mean size, and at most 0.39 eV). Harder searches on other potentials found a form over 0.05 eV lower, in the bulk or at the boundary, in none of 40 random cases, and on the faces in 1 of 40.", "lab_check": "This sort missed its lab check, of segregation energies in metals. Differences between guests' enthalpies in one metal were off by 0.43 eV, or 139% of their measured size. The median of three of our higher-energy boundaries stood for a polycrystal. Ours is the lowest site's energy at 0 K, while a measurement is made hot, and averages over many sites.", "clean_boundary": {"method": "r²SCAN", "crystal": "fcc", "sigma": 13, "disorientation_deg": 22.62, "energy_J_m2": 0.942, "excess_volume_A": 0.22, "work_of_separation_J_m2": 2.78, "roomiest_hole_radius_A": 2.04, "roomiest_hole_radius_in_the_bulk_A": 1.79, "repeat_in_coincidence_cells": 1, "found_by": "A search of 1,031 trials on interatomic potentials, ranked by the learned PET-MAD, varied the grains' slide, the boundary's number of atoms and its repeat, at the crystal's composition. r²SCAN relaxed the lowest candidates, and this is the lowest of those that ended soundly, or the simplest that ties with it. Another form lies within 3% of its energy."}, "in_the_perfect_crystal": [{"form": "in place of Cu", "r²SCAN": {"site_without_the_guest": {"neighbours": "12 Cu at a mean 2.53 Å", "Voronoi_volume_A3": 11.4}, "guest_to_neighbours_A": {"Cu": [2.58, 2.58, 2.58, 2.58, 2.58, 2.58, 2.58, 2.58, 2.58, 2.58, 2.58, 2.58]}, "guest_Voronoi_volume_A3": 12.2, "largest_move_of_the_host_A": 0.05, "guest_Bader_charge_e": 1.59}}], "at_the_boundary": [{"form": "in place of Cu, on the plane (the roomiest site)", "such_places_per_nm2": 3.07, "r²SCAN": {"site_without_the_guest": {"neighbours": "14 Cu at a mean 2.79 Å", "Voronoi_volume_A3": 14.6}, "guest_to_neighbours_A": {"Cu": [2.69, 2.69, 2.72, 2.72, 2.72, 2.72, 2.89, 2.89, 2.94, 2.94, 2.94, 2.94, 2.97, 2.97]}, "guest_Voronoi_volume_A3": 15.6, "largest_move_of_the_host_A": 0.11, "guest_Bader_charge_e": 1.6, "segregation_energy_eV": -1.03}}, {"form": "in place of Cu, on the plane", "such_places_per_nm2": 3.07, "r²SCAN": {"site_without_the_guest": {"neighbours": "12 Cu at a mean 2.61 Å", "Voronoi_volume_A3": 12.6}, "guest_to_neighbours_A": {"Cu": [2.66, 2.67, 2.68, 2.68, 2.7, 2.7, 2.71, 2.71, 2.72, 2.72, 2.83, 2.84, 3.32]}, "guest_Voronoi_volume_A3": 14.3, "largest_move_of_the_host_A": 0.31, "guest_Bader_charge_e": 1.58, "segregation_energy_eV": -0.55}}, {"form": "on a site of Cu, whose atom it has pushed into a hole, on the plane", "such_places_per_nm2": 3.07, "r²SCAN": {"site_without_the_guest": {"neighbours": "14 Cu at a mean 2.79 Å", "Voronoi_volume_A3": 14.6}, "guest_off_that_site_A": 0.38, "guest_to_neighbours_A": {"Cu": [2.38, 2.53, 2.54, 2.7, 2.7, 2.91, 2.92, 2.92, 2.92]}, "guest_Voronoi_volume_A3": 14.7, "largest_move_of_the_host_but_for_the_pushed_atom_A": 0.26, "guest_Bader_charge_e": 1.59, "segregation_energy_eV": -0.53}}, {"form": "in place of Cu, 1.9 Å from the plane", "such_places_per_nm2": 6.14, "r²SCAN": {"site_without_the_guest": {"neighbours": "12 Cu at a mean 2.57 Å", "Voronoi_volume_A3": 11.9}, "guest_to_neighbours_A": {"Cu": [2.49, 2.49, 2.55, 2.62, 2.62, 2.62, 2.65, 2.65, 2.75, 2.75, 2.81, 2.88]}, "guest_Voronoi_volume_A3": 13.1, "largest_move_of_the_host_A": 0.26, "guest_Bader_charge_e": 1.58, "segregation_energy_eV": -0.2}}, {"form": "in place of Cu, 2.2 Å from the plane", "such_places_per_nm2": 6.14, "r²SCAN": {"site_without_the_guest": {"neighbours": "12 Cu at a mean 2.59 Å", "Voronoi_volume_A3": 12.0}, "guest_to_neighbours_A": {"Cu": [2.43, 2.5, 2.51, 2.62, 2.63, 2.64, 2.64, 2.72, 2.72, 2.78, 2.94, 2.94]}, "guest_Voronoi_volume_A3": 13.3, "largest_move_of_the_host_A": 0.18, "guest_Bader_charge_e": 1.58, "segregation_energy_eV": -0.19}}, {"form": "in place of Cu, 1.2 Å from the plane", "such_places_per_nm2": 6.14, "r²SCAN": {"site_without_the_guest": {"neighbours": "10 Cu at a mean 2.48 Å", "Voronoi_volume_A3": 11.9}, "guest_to_neighbours_A": {"Cu": [2.38, 2.44, 2.55, 2.55, 2.56, 2.72, 2.74, 2.74, 2.76, 2.76]}, "guest_Voronoi_volume_A3": 14.0, "largest_move_of_the_host_A": 0.4, "guest_Bader_charge_e": 1.55, "segregation_energy_eV": -0.09}}, {"form": "in place of Cu, on the plane (the tightest site)", "such_places_per_nm2": 3.07, "r²SCAN": {"site_without_the_guest": {"neighbours": "10 Cu at a mean 2.41 Å", "Voronoi_volume_A3": 10.6}, "guest_to_neighbours_A": {"Cu": [2.44, 2.44, 2.45, 2.45, 2.47, 2.47, 2.47, 2.48, 2.57, 2.57]}, "guest_Voronoi_volume_A3": 11.6, "largest_move_of_the_host_A": 0.1, "guest_Bader_charge_e": 1.56, "segregation_energy_eV": 0.52}}], "lowest_form": {"segregation_energy_eV": {"r²SCAN": -1.03, "PBEsol": -1.07, "RPBE": -0.88}, "agreement": "The methods agree on the sign. In r²SCAN, PBEsol and RPBE the boundary binds the guest. They span 0.19 eV, or 18% of the largest.", "second_code": "On the same structures and the relaxations' k-points, VASP's r²SCAN differs from our DFT code's by +0.008 eV, or 0.8% of the value."}, "cohesion": {"method": "The cell is parted at the weakest cut that was found for the clean boundary (others may be as weak) by 13 Å of vacuum, with a dipole correction, and relaxed. The change in the work of separation is the guest's energy on the faces less that in its lowest form at the boundary (Rice and Wang's measure), so a positive one strengthens it and a negative one embrittles it. This is ideal brittle parting, with no plasticity, and it matters only as far as the guest gathers there. r²SCAN relaxed 4 of the potential's forms on the faces.", "lab_check": "This sort passed its lab check, of the sign of a guest's effect on cohesion in metals. Most of those measurements are loose, and the size of the change is unchecked.", "with_the_guest_in_its_lowest_form_on_or_just_under_either_face": {"form": "in place of Cu, 0.4 Å beyond the outermost plane of a face", "r²SCAN": {"site_without_the_guest": {"neighbours": "6 Cu at a mean 2.46 Å"}, "guest_off_that_site_A": 0.37, "guest_to_neighbours_A": {"Cu": [2.63, 2.64, 2.67, 2.67, 2.7, 2.7]}, "largest_move_of_the_host_A": 0.07, "guest_Bader_charge_e": 1.37, "change_in_work_function_eV": -0.3, "segregation_energy_eV": -0.93}, "change_in_work_of_separation_eV_per_guest": {"r²SCAN": 0.11, "PBEsol": 0.07, "RPBE": 0.33}, "at_this_coverage": {"r²SCAN": {"J_m2": 0.02, "percent_of_the_clean_work": 0.6}}, "agreement": "The methods agree on the sign. In r²SCAN, PBEsol and RPBE it raises the work of separation of the boundary. They span 0.26 eV, or 79% of the largest."}, "with_the_guest_left_where_that_cut_finds_it": {"form": "in place of Cu, 0.5 Å beneath the outermost plane of a face, though open to the vacuum", "r²SCAN": {"site_without_the_guest": {"neighbours": "8 Cu at a mean 2.50 Å"}, "guest_off_that_site_A": 0.45, "guest_to_neighbours_A": {"Cu": [2.65, 2.65, 2.67, 2.67, 2.77, 2.77, 2.77, 2.78]}, "largest_move_of_the_host_A": 0.13, "guest_Bader_charge_e": 1.48, "change_in_work_function_eV": -0.13, "segregation_energy_eV": -0.8}, "change_in_work_of_separation_eV_per_guest": {"r²SCAN": 0.23, "PBEsol": 0.22, "RPBE": 0.37}, "at_this_coverage": {"r²SCAN": {"J_m2": 0.04, "percent_of_the_clean_work": 1.4}}, "agreement": "The methods agree on the sign. In r²SCAN, PBEsol and RPBE it raises the work of this parting, which isn't the easiest. They span 0.15 eV, or 41% of the largest."}}, "structure": {"about": "The lowest form at the boundary, relaxed in r²SCAN, in Å, from the guest outwards. The boundary is normal to z.", "cell": [[10.727, 0.0, 0.0], [0.0, 9.116, 0.0], [0.0, 0.0, 24.288]], "atoms": "Mg 0.00 0.00 0.00; Cu 1.85 -1.95 0.00; Cu -1.85 -1.95 0.00; Cu 1.88 1.58 -1.17; Cu -1.88 1.58 -1.17; Cu -1.88 1.57 1.18; Cu 1.88 1.58 1.18; Cu 0.00 -2.16 -1.92; Cu 0.00 -2.16 1.93; Cu 1.81 -0.55 -2.25; Cu -1.81 -0.55 -2.25; Cu -1.81 -0.55 2.25; Cu 1.81 -0.55 2.25; Cu 0.00 1.19 -2.72; Cu 0.00 1.18 2.73; Cu 3.56 -0.05 -0.01; Cu -3.56 -0.05 -0.01; Cu 0.00 3.33 -1.49; Cu 0.00 3.32 1.50; Cu 0.00 -3.70 0.00; Cu -1.81 3.66 0.00; Cu 1.81 3.66 0.01; Cu 0.00 -0.85 -4.10; Cu 0.00 -0.85 4.11; Cu 3.58 -2.15 -1.91; Cu -3.58 -2.15 1.92; Cu 3.59 -2.15 1.92; Cu -3.59 -2.15 -1.91; Cu 1.79 -3.87 -1.78; Cu -1.80 -3.87 -1.78; Cu 1.79 -3.87 1.78; Cu -1.79 -3.87 1.78; Cu 3.60 1.19 -2.78; Cu -3.61 1.19 -2.78; Cu -3.60 1.19 2.79; Cu 3.60 1.19 2.79; Cu 1.78 3.05 -3.16; Cu -1.79 3.05 -3.16; Cu 1.79 3.05 3.17; Cu -1.79 3.05 3.17; Cu 1.78 0.88 -4.45; Cu -1.79 0.88 -4.45; Cu 1.78 0.88 4.45; Cu -1.79 0.88 4.45; Cu 1.78 -2.53 -3.81; Cu -1.79 -2.53 -3.81; Cu 1.78 -2.53 3.82; Cu -1.79 -2.53 3.82; Cu 3.60 3.36 -1.54; Cu -3.60 3.36 -1.54; Cu -3.60 3.36 1.55; Cu 3.60 3.36 1.55; Cu 3.61 -3.72 0.00; Cu -3.61 -3.72 0.00; Cu 0.00 -4.27 -3.49; Cu 0.00 -4.27 3.49; Cu 0.00 2.67 -4.83; Cu 0.00 2.67 4.83; Cu 3.57 -0.86 -4.12; Cu 3.58 -0.86 4.13; Cu -3.58 -0.86 -4.12; Cu -3.58 -0.86 4.13; Cu -5.36 -1.86 0.00; Cu 5.36 1.53 -1.16; Cu -5.36 1.53 1.16; Cu 5.36 -0.56 -2.26; Cu -5.36 -0.55 2.26; Cu -0.01 0.57 -6.22; Cu 0.00 0.57 6.22; Cu 1.78 -1.16 -5.92; Cu -0.01 -2.90 -5.59; Cu -1.79 -1.16 -5.92; Cu 1.78 -1.16 5.93; Cu 0.00 -2.90 5.59; Cu -1.79 -1.16 5.93; Cu -5.36 3.64 0.01; Cu 3.57 -4.26 -3.51; Cu 3.57 -4.25 3.51; Cu -3.58 -4.26 -3.51; Cu -3.58 -4.25 3.51; Cu 3.57 2.68 -4.84; Cu 3.57 2.68 4.85; Cu -3.58 2.68 -4.84; Cu -3.57 2.68 4.85; Cu 5.36 -3.87 -1.78; Cu -5.36 -3.87 1.79; Cu 5.36 3.04 -3.18; Cu 5.36 3.04 3.19; Cu 5.36 0.87 -4.48; Cu 5.36 0.87 4.49; Cu 5.36 -2.53 -3.82; Cu 5.36 -2.53 3.83; Cu 1.78 4.46 -5.22; Cu -1.79 4.46 -5.22; Cu 1.78 4.46 5.22; Cu -1.79 4.46 5.22; Cu 1.78 2.30 -6.56; Cu 1.78 2.31 6.56; Cu -1.79 2.30 -6.56; Cu -1.79 2.31 6.56; Cu 3.56 0.57 -6.23; Cu 3.56 0.57 6.23; Cu -3.58 0.57 -6.23; Cu -3.57 0.57 6.23; Cu 3.57 -2.90 -5.60; Cu 3.57 -2.90 5.61; Cu -3.58 -2.90 -5.60; Cu -3.58 -2.90 5.61; Cu -0.01 -1.47 -7.70; Cu -0.01 -1.47 7.70; Cu -0.01 4.06 -6.94; Cu -0.01 4.06 6.94; Cu 5.36 -1.16 -5.94; Cu 5.36 -1.17 5.94; Cu 1.78 -3.26 -7.32; Cu -1.79 -3.26 -7.32; Cu 1.78 -3.26 7.33; Cu -1.79 -3.26 7.33; Cu 1.78 0.26 -8.04; Cu 1.78 0.26 8.04; Cu -1.79 0.26 -8.04; Cu -1.79 0.26 8.04; Cu -0.01 1.93 -8.34; Cu -0.01 1.93 8.34; Cu 3.56 -1.47 -7.70; Cu 3.56 -1.47 7.70; Cu -3.58 -1.47 -7.70; Cu -3.58 -1.47 7.70; Cu 5.36 4.46 -5.23; Cu 5.36 4.46 5.23; Cu 5.36 2.31 -6.56; Cu 5.36 2.31 6.56; Cu 3.57 4.06 -6.94; Cu 3.57 4.06 6.94; Cu -3.58 4.06 -6.94; Cu -3.58 4.06 6.94; Cu 3.56 1.93 -8.34; Cu 3.57 1.93 8.34; Cu -3.58 1.93 -8.34; Cu -3.58 1.93 8.34; Cu 1.78 3.66 -8.66; Cu 1.78 3.66 8.66; Cu -1.80 3.66 -8.66; Cu -1.79 3.66 8.66; Cu 5.36 -3.27 -7.33; Cu 5.36 -3.27 7.33; Cu 5.36 0.26 -8.04; Cu 5.36 0.27 8.04; Cu -0.01 -3.64 -8.99; Cu -0.01 -3.64 9.00; Cu 1.78 -1.77 -9.40; Cu 1.78 -1.77 9.40; Cu -1.80 -1.77 -9.40; Cu -1.80 -1.77 9.40; Cu -0.01 -0.04 -9.90; Cu -0.01 -0.04 9.91; Cu 3.56 -3.64 -8.99; Cu 3.56 -3.64 8.99; Cu -3.58 -3.64 -8.99; Cu -3.58 -3.64 9.00; Cu 1.78 1.55 -10.24; Cu 1.78 1.55 10.24; Cu -1.80 1.55 -10.24; Cu -1.80 1.55 10.24; Cu 3.57 -0.04 -9.90; Cu 3.56 -0.04 9.90; Cu -3.59 -0.04 -9.90; Cu -3.59 -0.04 9.90; Cu 5.35 3.66 -8.66; Cu 5.36 3.66 8.66; Cu -0.01 3.27 -10.37; Cu -0.01 3.27 10.38; Cu 5.35 -1.77 -9.40; Cu 5.35 -1.77 9.40; Cu -0.01 -2.13 -10.99; Cu -0.01 -2.13 10.99; Cu 3.56 3.27 -10.37; Cu 3.56 3.27 10.38; Cu -3.59 3.27 -10.37; Cu -3.59 3.27 10.38; Cu 1.78 -3.94 -10.63; Cu 1.78 -3.94 10.63; Cu -1.80 -3.94 -10.63; Cu -1.80 -3.94 10.63; Cu 5.35 1.55 -10.24; Cu 5.35 1.55 10.24; Cu 3.56 -2.13 -10.99; Cu 3.56 -2.13 10.99; Cu -3.59 -2.13 -10.99; Cu -3.59 -2.13 10.99; Cu -0.01 1.28 -12.14; Cu 1.78 -0.56 -12.14; Cu -1.80 -0.56 -12.14; Cu 5.35 -3.94 -10.63; Cu 5.35 -3.94 10.63; Cu 1.78 3.11 -12.14; Cu -1.80 3.11 -12.14; Cu 3.56 1.28 -12.14; Cu -3.59 1.28 -12.14; Cu -0.01 -4.25 -12.14; Cu 5.35 -0.56 -12.14; Cu 3.56 -4.25 -12.14; Cu -3.59 -4.25 -12.14; Cu 5.35 3.11 -12.14"}, "run_times": ["relaxations with the learned potential PET-MAD, which propose the guest's sites, 3 runs (108 to 204 atoms): 138 to 502 s each on 16 vCPUs (AMD EPYC, Intel Xeon).", "r²SCAN relaxation in our DFT code, 4 runs (108 to 109 atoms): 95 to 590 s each on 8 vCPUs (AMD EPYC).", "r²SCAN single point, with a search for lower electronic states, in our DFT code (108 atoms): 354 s on 16 vCPUs (AMD EPYC).", "r²SCAN single point, with a search for lower electronic states, in our DFT code, 3 runs (108 to 204 atoms): 30 to 78 s each on one H200.", "PBEsol stresses of the perfect crystal, for its lattice, in our DFT code (1 atoms): 4 s on 16 vCPUs (AMD EPYC).", "PBEsol single point, with a search for lower electronic states, in our DFT code, 2 runs (108 atoms): 319 to 541 s each on 8 vCPUs (AMD EPYC).", "RPBE stresses of the perfect crystal, for its lattice, in our DFT code (1 atoms): 5 s on 16 vCPUs (AMD EPYC).", "RPBE single point, with a search for lower electronic states, in our DFT code, 2 runs (108 atoms): 466 to 658 s each on 8 vCPUs (AMD EPYC).", "r²SCAN relaxation in our DFT code, 13 runs (204 to 205 atoms): 168 to 701 s each on 16 vCPUs (AMD EPYC, Intel Xeon).", "r²SCAN single point, with a search for lower electronic states, in our DFT code, 9 runs (204 to 205 atoms): 51 to 75 s each on one H100.", "PBEsol single point, with a search for lower electronic states, in our DFT code, 2 runs (204 atoms): 949 to 1,333 s each on 16 vCPUs (AMD EPYC, Intel Xeon).", "RPBE single point, with a search for lower electronic states, in our DFT code, 2 runs (204 atoms): 803 to 913 s each on 16 vCPUs (AMD EPYC, Intel Xeon).", "r²SCAN relaxation in our DFT code, 2 runs (204 to 205 atoms): 16 to 18 s each on one H100.", "PBEsol single point, with a search for lower electronic states, in our DFT code, 2 runs (204 atoms): 48 s each on one H100.", "PBEsol single point, with a search for lower electronic states, in our DFT code (204 atoms): 42 s on one H200.", "RPBE single point, with a search for lower electronic states, in our DFT code, 2 runs (204 atoms): 40 s each on one H100.", "RPBE single point, with a search for lower electronic states, in our DFT code (204 atoms): 38 s on one H200."]}